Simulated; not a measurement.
{"formula": "Sb2P4O13", "space_group": "C2/c", "property": "lattice thermal conductivity", "of": {"temperature_K": 300}, "method": {"name": "harmonic phonons by finite displacements in r²SCAN+rVV10", "program": "Our DFT code for the forces and phonopy 4.13 for the interpolation, with our own scripts for the force constants and sums", "known_error": "In our tests of r²SCAN, 11 of 136 crystals with a measured structure had an imaginary mode, and in 7 crystals whose lowest mode was at 20i to 73i cm⁻¹, VASP's lay within 9 cm⁻¹ of it."}, "notes": ["Wavevectors q are in the reciprocal axes of the conventional cell.", "The values leave out spin–orbit coupling.", "The remaining notes are on the crystal's structure and ground state.", "The gap in r²SCAN+rVV10 is typically 20 to 30% too narrow, by our tests."], "values": {"conductivity_W_per_m_K": null}, "structure": {"cell": {"a": 11.96, "b": 6.713, "c": 13.45, "beta": 107.49}, "sites": [["Sb", "8f", 0.2016, 0.0108, 0.0728], ["P", "8f", 0.0136, 0.3759, 0.3621], ["P", "8f", 0.2266, 0.4905, 0.6612], ["O", "4e", 0, 0.2812, 0.25], ["O", "8f", 0.0042, 0.2162, 0.4343], ["O", "8f", 0.0929, 0.4712, 0.6601], ["O", "8f", 0.118, 0.484, 0.8893], ["O", "8f", 0.2009, -0.0037, 0.7241], ["O", "8f", 0.2442, 0.3245, 0.1034], ["O", "8f", 0.2513, 0.3088, 0.6053]], "relaxed_in": "r²SCAN+rVV10", "starting_structure": "a guess, made by putting other elements into another crystal's structure, and relaxing or resizing it with learned potentials"}, "ground_state": {"method": "r²SCAN+rVV10", "program": "our DFT code", "energy_above_hull_meV_per_atom": 0, "magnetic_order": "none"}, "notes_on_the_results": {"notes": ["No conductivity was calculated, since the Boltzmann equation needs every phonon to be real.", "There are imaginary modes at 4 of the 6 wavevectors that were calculated. The lowest calculated mode is 39i cm⁻¹ at the zone-boundary point q = (1, 0, 0). It has 96% of its kinetic energy on O. O moves furthest. So the crystal would distort at 0 K, unless zero-point motion prevents it. Heat can make such a structure stable, which harmonic phonons can't show."]}, "run_times": {"this_property": ["Our DFT code, r²SCAN+rVV10 single point, 262 runs: from 11 s (38 atoms, 24 k-points) to 76 s (76 atoms, 12 k-points) on 16 vCPUs, summing to 2.5 h.", "Our DFT code, r²SCAN DFPT permittivity and Born charges with their ground state (38 atoms, 24 k-points, further k-points of its own for the field's response): 46 s on 16 vCPUs (Intel Xeon).", "phonopy, phonon spectrum and thermal properties from given force constants (38 atoms): 21 s on 4 vCPUs (AMD EPYC).", "phonopy, phonon density of states from given force constants (38 atoms): 8 s on 4 vCPUs (AMD EPYC).", "Together these used 41 vCPU-hours."]}}